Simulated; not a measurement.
{"property": "segregation of a dopant, solute or vacancy to a planar fault", "host": "C", "host_structure": "diamond-cubic", "fault": "coherent twin boundary on (1 1 1)", "guest": "interstitial H, at a charge of +1", "series": ["Interstitials at the coherent twin boundary on (1 1 1) in diamond-cubic C"], "definition": "A segregation energy is that of the cell with the guest at a site, less that with it at the reference, 8.2 Å from the fault's middle. A negative one means that the fault binds the guest. The cell has a uniform background of opposite charge, and no free carriers. The record is for this charge alone, which needn't be the stable one.", "method": "r²SCAN, with plane waves and PAW, in a fixed periodic cell of 432 sites, in which the faults lie 19 Å apart and the guest 8.7 Å from its images. The learned potential PET-MAD, which knows no charge, relaxed 25 starts, in the empty spheres and bonds near the fault and far from it. r²SCAN relaxed every atom from 15 starts, among them the potential's lowest forms, shaken and without symmetry. The plane waves faded out smoothly about a cutoff of 510 eV, with Gaussian smearing of 0.01 eV, and energies are taken to zero width. The k-mesh was 3×3×1, shifted off Γ. The DFT code's search for lower electronic states ran on each final structure, and included magnetic ones. HSE06 and PBEsol repeated the main sites as single points on r²SCAN's structures, at 480 and 480 eV. The structures were scaled by 0.998 for PBEsol, which brings the pure host to that functional's own volume. There is no spin–orbit coupling, and no vibration or temperature. Neighbours are listed out to 1.88 Å, or to 1.22 times the nearest one's distance if that is more.", "known_errors": "No segregation energy has been checked against a measurement. Wider or longer cells moved ten guests' energies by 0.003 eV (3%) on average, and at most by 0.019. A search with about three times the starts, and harder shakes, changed one of 32 cases drawn at random by over 0.01 eV: an interstitial H, by 0.08. None of those guests had a lone pair.", "segregation_energy_on_the_lowest_site_found_in_the_fault's_own_layers_eV": {"r2SCAN": -0.255, "HSE06": -0.222, "PBEsol": -0.234}, "agreement": "The methods agree on the sign. They span 0.033, or 14% of their mean size.", "sites": [{"height_ang": 0.0, "segregation_energy_eV": {"r2SCAN": -0.255, "HSE06": -0.222, "PBEsol": -0.234}, "r2SCAN": {"neighbours_ang": "2 C at 1.129, 2 C at 1.798", "bader_charge_e": -0.05, "gap_on_a_mesh_that_misses_the_band_edges_eV": 0.26}}, {"height_ang": 0.77, "segregation_energy_eV": {"r2SCAN": -0.001}, "r2SCAN": {"neighbours_ang": "1 C at 1.126, 1 C at 1.138, 1 C at 1.724, 1 C at 1.859", "bader_charge_e": -0.04, "gap_on_a_mesh_that_misses_the_band_edges_eV": 0.22}}, {"height_ang": -2.07, "segregation_energy_eV": {"r2SCAN": 0.034}, "r2SCAN": {"neighbours_ang": "1 C at 1.128, 1 C at 1.136, 1 C at 1.731, 1 C at 1.813", "bader_charge_e": -0.05, "gap_on_a_mesh_that_misses_the_band_edges_eV": 0.53}}, {"height_ang": -3.53, "segregation_energy_eV": {"r2SCAN": 0.054}, "r2SCAN": {"neighbours_ang": "1 C at 1.128, 1 C at 1.136, 1 C at 1.710, 1 C at 1.865", "bader_charge_e": -0.04, "gap_on_a_mesh_that_misses_the_band_edges_eV": 0.41}}, {"height_ang": -4.12, "segregation_energy_eV": {"r2SCAN": 0.008}, "r2SCAN": {"neighbours_ang": "2 C at 1.129, 1 C at 1.775, 1 C at 1.782", "bader_charge_e": -0.05, "gap_on_a_mesh_that_misses_the_band_edges_eV": 0.35}}, {"height_ang": -6.77, "segregation_energy_eV": {"r2SCAN": 0.063}, "r2SCAN": {"neighbours_ang": "1 C at 1.128, 1 C at 1.136, 1 C at 1.706, 1 C at 1.867", "bader_charge_e": -0.04, "gap_on_a_mesh_that_misses_the_band_edges_eV": 0.44}}, {"height_ang": -8.23, "role": "the reference", "stands_at_eV": 0.0, "r2SCAN": {"neighbours_ang": "2 C at 1.128, 1 C at 1.781, 1 C at 1.786", "bader_charge_e": -0.05, "gap_on_a_mesh_that_misses_the_band_edges_eV": 0.34}}, {"height_ang": -8.83, "segregation_energy_eV": {"r2SCAN": 0.063}, "r2SCAN": {"neighbours_ang": "1 C at 1.128, 1 C at 1.136, 1 C at 1.706, 1 C at 1.864", "bader_charge_e": -0.04, "gap_on_a_mesh_that_misses_the_band_edges_eV": 0.44}}], "clean_fault_r2SCAN": {"energy_mJ_per_m2": 122, "expansion_along_the_normal_ang": 0.028, "volume_for_each_site_ang3": 5.65}, "perfect_crystal_r2SCAN": {"space_group": "Fd-3m (227)", "unstrained_cell_to_which_the_indices_refer": {"a_ang": 3.56, "b_ang": 3.56, "c_ang": 3.56, "alpha": 90.0, "beta": 90.0, "gamma": 90.0}, "bulk_modulus_at_fixed_shape_and_sites_GPa": 452, "unstrained_gap_eV": 4.36}, "structures_r2SCAN": {"about": "The atoms are those nearest the guest, in Å from it, with z along the fault's normal.", "cell_ang": [[7.551, -4.36, 0.0], [0.0, 8.72, 0.0], [0.0, 0.0, 37.051]], "at_a_height_of_0.0_ang": ["H 0.000 0.000 0.000", "C -0.286 -0.164 -1.080", "C -0.286 -0.164 1.080", "C 1.003 0.580 -1.375", "C 1.003 0.580 1.375", "C -0.279 -1.629 -1.347", "C -0.279 -1.629 1.347", "C -1.551 0.575 -1.347", "C -1.551 0.575 1.347", "C 2.235 -0.161 -0.793", "C 2.235 -0.161 0.793", "C 0.977 2.019 -0.793", "C 0.977 2.019 0.793", "C 0.983 -2.333 -0.789", "C 0.983 -2.333 0.789", "C -1.530 2.020 -0.789", "C -1.530 2.020 0.789"], "at_the_reference": ["H 0.000 0.000 0.000", "C 0.411 -0.009 1.051", "C 0.410 -0.003 -1.051", "C -0.878 0.736 1.364", "C -0.878 -0.748 -1.364", "C 0.404 1.466 -1.341", "C 0.404 -1.478 1.340", "C -2.112 -0.001 -0.783", "C -2.112 -0.011 0.782", "C 1.674 0.729 1.322", "C 1.674 -0.741 -1.322", "C -0.859 2.165 -0.777", "C -0.851 2.173 0.783", "C -0.859 -2.177 0.776", "C -0.851 -2.185 -0.783", "C 1.653 2.174 0.773", "C 1.663 2.170 -0.780", "C 1.653 -2.186 -0.774"]}, "run_times": ["r²SCAN relaxation of the perfect crystal, in the DFT code (2 atoms): 6 s on 8 vCPUs (AMD EPYC).", "r²SCAN relaxation of a fault, with single points of it and of the perfect crystal, in the DFT code (36 atoms): 49 s on 16 vCPUs (AMD EPYC).", "a search of a guest's sites and forms on the learned potential PET-MAD (432 atoms): 635 s on 32 vCPUs (AMD EPYC).", "r²SCAN runs of the wide cell without a guest, in the DFT code, 2 runs (432 atoms): 66 to 302 s each on 16 vCPUs (AMD EPYC, AMD EPYC 9755).", "r²SCAN relaxation and single point of a guest at one site, in the DFT code, 15 runs (433 atoms): 885 to 2,235 s each on 16 vCPUs (AMD EPYC, Intel Xeon).", "HSE06 single points on r²SCAN's structures, in the DFT code (433 atoms): 8,380 s on 32 vCPUs (Intel Xeon).", "PBEsol search for the perfect crystal's volume, in the DFT code (2 atoms): 3 s on 8 vCPUs (AMD EPYC).", "PBEsol single points on r²SCAN's structures, in the DFT code, 2 runs (433 atoms): 510 to 1,136 s each on 16 vCPUs (AMD EPYC, Intel Xeon)."]}